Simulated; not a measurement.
{"material": "C2/c Ba₂ZnO₃(001) on R-3m CaCN₂(01-12)", "family": "junctions of semiconductors and insulators", "design": {"substrate": "CaCN2", "film": "Ba2ZnO3", "fit": 1}, "method": "One abrupt interface between two stoichiometric slabs in vacuum, at 0 K, with the film strained to the substrate. Indices are on the axes of each space group's standard setting. Each crystal was relaxed beforehand in r²SCAN+rVV10 in VASP. The learned potential PET-MAD ranked its faces and endings, and with D3 chose the arrangement, and but for magnetic metals and some other magnets set the film's thinning and inner displacements and each slab's far face, which DFT holds as they are. r²SCAN+rVV10 in our DFT code (PAW, 480 eV, dipole correction) relaxed up to 6 Å on each side of the interface, and the same atoms of each slab alone, for up to three pairs of endings. The values are those of the pair with the highest work of separation less the cost of its two cuts, which is the potential's less what the bare slabs gain in DFT. Band edges are those of the unstrained bulk crystals in HSE06, plus any spin–orbit shift from r²SCAN in VASP, lined up by the atoms' potentials in each slab's middle, and followed to the interface along any field there.", "check_against_measurements": {"summary": "The valence offsets were compared with published measurements on 103 pairs, whatever face was measured, and the conduction offsets on 40, many of them derived from measured gaps. They were 0.91 and 0.93 eV off (root mean square). Half of the valence offsets were within 0.38 eV, but 19 missed by over 1 eV, and the worst by 3.9 eV. Sorted afterwards, those with a face that is said to be made neutral by a partly filled plane, or with a warning of a field, did no better than predicting no change, and those with a gap of over 6 eV were about 1.2 eV off. The work and the dipole are unchecked. About a fifth of the library was added after this comparison: most of its magnets, ordered alloys and semimetals, every crystal of over 24 atoms, and those with Pr, Nd or a noble gas.", "properties": {"valence offset": {"bar": "missed, with a mean error in a change of 0.92 eV, against a bar of 0.35 and 1.76 for predicting no change", "least_change_taken_as_resolved": "0.95 eV"}, "conduction offset": {"bar": "missed, with a mean error in a change of 0.70 eV, against a bar of 0.35 and 1.42 for predicting no change", "least_change_taken_as_resolved": "0.95 eV"}}}, "known_limit": "Our DFT code often warns that a k-mesh, which is shifted off Γ, lacks the crystal's symmetry. For 107 bulk crystals with that warning, the HSE06 gaps were within 0.1 eV of VASP's. Its effect on the slabs is untested.", "warnings": ["Nothing tests whether the two crystals would react, or whether this interface could be grown. Other faces, endings or oxygen contents can give very different values."], "substrate": {"formula": "CaCN2", "space_group": "R-3m", "lattice_lengths_A": [3.667, 3.667, 14.834], "face": "(01-12)", "cells_in_the_ending": 1, "outer_planes_before_relaxing": "N, CaC at 0.5 Å, N at 1.0 Å, N at 2.9 Å", "hse06_gap_eV": 4.85, "r2scan_rvv10_gap_without_spin_orbit_coupling_eV": 3.92, "spin_orbit_coupling_included": false, "bare_ionisation_energy_eV": 5.4, "bare_electron_affinity_eV": 0.55}, "film": {"formula": "Ba2ZnO3", "space_group": "C2/c", "lattice_lengths_A": [5.803, 11.328, 12.557], "face": "(001)", "cells_in_the_ending": 1, "outer_planes_before_relaxing": "O, Ba at 0.5 Å, BaO at 1.4 Å, Zn at 1.6 Å", "note": "The lattice lengths are the unstrained crystal's, and the bare levels the strained film's.", "hse06_gap_eV": 4.47, "r2scan_rvv10_gap_without_spin_orbit_coupling_eV": 3.44, "spin_orbit_coupling_included": true, "bare_ionisation_energy_eV": 5.3, "bare_electron_affinity_eV": 0.83}, "fit": "3 cells of Ba₂ZnO₃(001) on 5 of CaCN₂(01-12), with [110] along [20-2-1], in 98.6 Å² and 248 atoms; the film is strained by +4.3% and −4.1% in the plane and +0.2% along its normal", "values": {"valence_offset_eV": -0.5, "conduction_offset_eV": -0.89, "work_of_separation_J_per_m2": 1.02, "shortest_distance_across_A": 2.19, "interface_dipole_eV": -0.61, "alignment": "staggered (type II), with the lower conduction edge in Ba₂ZnO₃ and the higher valence edge in CaCN₂"}, "standard_errors": {}, "definitions": {"valence_offset_eV": "The film's valence edge less the substrate's.", "conduction_offset_eV": "The film's conduction edge less the substrate's.", "work_of_separation_J_per_m2": "The energy to part the interface into two relaxed slabs, with the film still strained.", "shortest_distance_across_A": "The shortest distance between an atom of the substrate and one of the film.", "interface_dipole_eV": "How far joining raises the film's levels against the substrate's, from where a common vacuum level puts them."}, "search": ["the learned potential PET-MAD, with D3's dispersion, relaxed 32 placings, and has a work of separation of 1.04 J/m² for this one", "CaCN₂ ends, before relaxing and in one cell of its face, in N, CaC at 0.5 Å, N at 1.0 Å, N at 2.9 Å", "Ba₂ZnO₃ ends, before relaxing and in one cell of its face, in O, Ba at 0.5 Å, BaO at 1.4 Å, Zn at 1.6 Å"], "other_endings": [], "bonding": "shortest distance across 2.19 Å (O–Ca, the film's atom first); contacts within 1.17 times their covalent radii and 0.7 Å of both atoms' shortest: O–Ca 3.0 per nm² at 2.19–2.30 Å, Ba–N 7.1 per nm² at 2.84–3.29 Å, Ba–C 4.1 per nm² at 2.95–3.23 Å, Ba–Ca 1.0 per nm² at 4.09 Å", "structure": {"cell_A": [[3.667, 5.379, 0.0], [-11.001, 10.758, 0.0], [0.0, 0.0, 51.2]], "symbols": "N Ca C N N Ca C N N Ca C N N Ca C N N Ca C N N Ca C N N Ca C N N Ca C N N Ca C N N Ca C N N Ca C N N Ca C N N Ca C N N Ca C N N Ca C N N Ca C N N Ca C N N Ca C N N Ca C N N Ca C N N Ca C N N Ca C N N Ca C N N Ca C N N Ca C N N Ca C N N Ca C N N Ca C N N Ca C N N Ca C N N Ca C N N Ca C N N Ca C N N Ca C N N Ca C N O Ba O Ba Zn O O Zn Ba O Ba O O Ba O Ba Zn O O Zn Ba O Ba O O Ba O Ba Zn O O Zn Ba O Ba O O Ba O Ba Zn O O Zn Ba O Ba O O Ba O Ba Zn O O Zn Ba O Ba O O Ba O Ba Zn O O Zn Ba O Ba O O Ba O Ba Zn O O Zn Ba O Ba O O Ba O Ba Zn O O Zn Ba O Ba O O Ba O Ba Zn O O Zn Ba O Ba O", "substrate_atoms": 140, "positions_from_the_learned_potential_A": [[-5.5, 12.44, 6.69], [-7.33, 13.91, 7.13], [-5.5, 11.28, 7.05], [-9.16, 10.1, 7.44], [-7.33, 13.72, 9.53], [-9.17, 9.9, 9.95], [-7.33, 12.59, 9.99], [-3.67, 11.45, 10.45], [-9.17, 9.58, 12.41], [-7.33, 11.14, 12.89], [-5.5, 13.83, 12.89], [-5.5, 12.7, 13.38], [-7.33, 10.83, 15.33], [-5.5, 12.39, 15.81], [-7.33, 15.08, 15.81], [-7.33, 8.57, 16.3], [-5.5, 12.08, 18.25], [-7.33, 13.64, 18.73], [-5.5, 10.95, 18.73], [-9.17, 9.82, 19.22], [-7.31, 13.32, 21.19], [-9.18, 9.56, 21.62], [-7.31, 12.19, 21.65], [-3.7, 11.07, 22.2], [-9.18, 9.4, 24.11], [-7.27, 10.76, 24.48], [-5.54, 13.57, 24.3], [-5.58, 12.39, 24.59], [-1.83, 7.06, 6.69], [-3.66, 8.53, 7.13], [-1.83, 5.9, 7.05], [-1.83, 10.1, 7.44], [-3.67, 8.34, 9.53], [-1.83, 9.9, 9.95], [-3.67, 7.21, 9.99], [0.0, 6.07, 10.45], [-1.83, 9.58, 12.41], [-3.67, 5.76, 12.89], [-1.83, 8.45, 12.89], [-1.83, 7.32, 13.38], [-3.67, 5.45, 15.33], [-1.83, 7.01, 15.81], [-3.67, 9.7, 15.81], [-0.0, 8.57, 16.3], [-1.83, 6.7, 18.25], [-3.67, 8.26, 18.73], [-1.83, 5.57, 18.73], [-1.83, 9.82, 19.22], [-3.63, 7.95, 21.21], [-1.84, 9.57, 21.73], [-3.65, 6.84, 21.74], [0.03, 5.69, 22.03], [-1.87, 9.35, 24.28], [-3.56, 5.39, 24.8], [-1.76, 8.17, 24.63], [-1.69, 7.02, 25.02], [-5.5, 7.06, 6.69], [-7.33, 8.53, 7.13], [-5.5, 5.9, 7.05], [-5.5, 10.1, 7.44], [-7.33, 8.34, 9.53], [-5.5, 9.9, 9.95], [-7.33, 7.21, 9.99], [-3.67, 6.07, 10.45], [-5.5, 9.58, 12.41], [-3.67, 11.14, 12.89], [-5.5, 8.45, 12.89], [-5.5, 7.32, 13.38], [-3.67, 10.83, 15.33], [-5.5, 7.01, 15.81], [-7.33, 9.7, 15.81], [-3.67, 8.57, 16.3], [-5.5, 6.7, 18.25], [-7.33, 8.26, 18.73], [-5.5, 5.57, 18.73], [-5.5, 9.82, 19.22], [-7.38, 7.93, 21.2], [-5.49, 9.46, 21.66], [-3.71, 12.19, 21.7], [-3.67, 5.73, 22.27], [-5.57, 9.04, 24.11], [-3.81, 10.81, 24.66], [-5.58, 7.99, 24.76], [-5.57, 6.96, 25.42], [-9.17, 12.44, 6.69], [0.0, 3.15, 7.13], [-9.16, 11.28, 7.05], [1.84, 4.72, 7.44], [-0.0, 2.97, 9.53], [1.84, 4.52, 9.95], [0.0, 1.83, 9.99], [-7.33, 11.45, 10.45], [1.83, 4.2, 12.41], [-0.0, 0.38, 12.89], [1.83, 3.07, 12.89], [-9.17, 12.7, 13.38], [0.0, 0.07, 15.33], [-9.17, 12.39, 15.81], [-0.0, 4.32, 15.81], [-7.33, 13.95, 16.3], [-9.17, 12.08, 18.25], [-0.0, 2.88, 18.73], [-9.17, 10.95, 18.73], [1.83, 4.44, 19.22], [-0.02, 2.59, 21.19], [1.86, 4.1, 21.67], [-0.02, 1.46, 21.67], [-7.32, 11.05, 22.11], [1.82, 3.8, 24.2], [-0.01, 0.13, 24.66], [-9.02, 13.48, 24.79], [-8.86, 12.41, 25.37], [1.84, 7.06, 6.69], [0.0, 8.53, 7.13], [1.84, 5.9, 7.05], [-1.83, 4.72, 7.44], [-0.0, 8.34, 9.53], [-1.83, 4.52, 9.95], [0.0, 7.21, 9.99], [0.0, 0.7, 10.45], [-1.83, 4.2, 12.41], [-0.0, 5.76, 12.89], [-1.83, 3.07, 12.89], [-1.83, 1.94, 13.38], [0.0, 5.45, 15.33], [1.83, 7.01, 15.81], [-3.67, 4.32, 15.81], [-0.0, 3.19, 16.3], [1.83, 6.7, 18.25], [-0.0, 8.26, 18.73], [1.83, 5.57, 18.73], [-1.83, 4.44, 19.22], [-0.01, 8.0, 21.2], [-1.85, 4.19, 21.6], [0.01, 6.85, 21.62], [-0.02, 0.33, 22.16], [-1.77, 3.89, 24.0], [0.01, 5.45, 24.36], [-1.86, 2.72, 24.37], [1.75, 6.97, 24.82], [-6.45, 13.94, 44.51], [-0.49, 1.01, 44.2], [1.4, 2.29, 43.32], [-8.53, 9.86, 43.14], [-7.77, 13.68, 43.15], [-6.98, 12.21, 42.01], [-7.35, 15.36, 42.05], [2.2, 5.33, 40.92], [-9.58, 12.26, 40.75], [-7.91, 9.55, 40.53], [-6.58, 13.94, 39.82], [-0.56, 0.59, 39.28], [-8.5, 12.68, 38.43], [1.18, 4.72, 37.91], [-6.07, 14.55, 37.19], [0.54, 1.0, 36.92], [-7.57, 13.34, 36.82], [-6.91, 11.82, 35.74], [1.95, 3.29, 35.69], [2.35, 4.95, 34.64], [-5.44, 14.16, 34.5], [-10.51, 10.98, 34.25], [-8.46, 12.46, 33.52], [1.31, 4.56, 33.01], [-6.38, 13.38, 32.15], [3.35, 5.57, 31.6], [-9.19, 12.33, 30.86], [-8.23, 9.26, 30.66], [-7.42, 13.07, 30.47], [-6.55, 11.82, 29.19], [-7.14, 14.77, 29.52], [2.41, 4.72, 28.27], [-9.28, 11.8, 28.16], [0.84, 3.6, 28.12], [-6.17, 13.61, 27.19], [-7.38, 15.95, 26.85], [-4.01, 8.56, 44.51], [-5.38, 11.77, 44.2], [-7.16, 7.67, 43.32], [-2.42, 9.86, 43.14], [-5.33, 8.31, 43.15], [-4.54, 6.84, 42.01], [-4.9, 9.98, 42.05], [-6.36, 10.71, 40.92], [-3.47, 12.26, 40.75], [-1.8, 9.55, 40.53], [-4.14, 8.56, 39.82], [-5.45, 11.34, 39.28], [-6.06, 7.3, 38.43], [-7.37, 10.1, 37.91], [-3.63, 9.17, 37.19], [-4.35, 11.75, 36.92], [-5.13, 7.96, 36.82], [-4.47, 6.44, 35.74], [-6.6, 8.67, 35.69], [-6.21, 10.33, 34.64], [-3.0, 8.78, 34.5], [-4.4, 10.98, 34.25], [-6.02, 7.08, 33.52], [-7.25, 9.94, 33.01], [-3.94, 8.0, 32.15], [-5.2, 10.96, 31.59], [-6.8, 7.04, 30.88], [-2.13, 9.24, 30.69], [-4.99, 7.7, 30.5], [-4.25, 6.32, 29.28], [-4.67, 9.36, 29.51], [-6.0, 10.16, 28.21], [-3.12, 11.94, 28.19], [-7.63, 9.1, 28.01], [-3.6, 8.16, 27.23], [-4.67, 10.53, 26.8], [-1.56, 3.19, 44.51], [-2.94, 6.39, 44.2], [-1.05, 7.67, 43.32], [0.03, 4.48, 43.14], [-2.88, 2.93, 43.15], [1.57, 6.84, 42.01], [-2.46, 4.61, 42.05], [-3.91, 5.33, 40.92], [-1.02, 6.88, 40.75], [0.65, 4.17, 40.53], [-1.69, 3.18, 39.82], [-3.0, 5.96, 39.28], [0.05, 7.3, 38.43], [-1.26, 10.1, 37.91], [-1.18, 3.79, 37.19], [-1.9, 6.37, 36.92], [0.99, 7.96, 36.82], [1.64, 6.44, 35.74], [-0.49, 8.67, 35.69], [-3.76, 4.95, 34.64], [-0.55, 3.4, 34.5], [-1.96, 5.6, 34.25], [0.09, 7.08, 33.52], [-1.14, 9.94, 33.01], [-1.49, 2.63, 32.15], [-2.76, 5.57, 31.64], [-0.68, 6.98, 30.93], [0.35, 3.82, 30.7], [1.08, 7.71, 30.51], [1.81, 6.35, 29.28], [-2.17, 4.03, 29.58], [-3.71, 4.66, 28.35], [-0.84, 6.23, 28.32], [-1.43, 8.73, 28.27], [-1.37, 2.74, 27.32], [-2.65, 5.03, 26.83]], "relaxed_positions_A": [[-5.5, 12.44, 6.69], [-7.33, 13.91, 7.13], [-5.5, 11.28, 7.05], [-9.16, 10.1, 7.44], [-7.33, 13.72, 9.53], [-9.17, 9.9, 9.95], [-7.33, 12.59, 9.99], [-3.67, 11.45, 10.45], [-9.17, 9.58, 12.41], [-7.33, 11.14, 12.89], [-5.5, 13.83, 12.89], [-5.5, 12.7, 13.38], [-7.33, 10.83, 15.33], [-5.5, 12.39, 15.81], [-7.33, 15.08, 15.81], [-7.33, 8.57, 16.3], [-5.5, 12.08, 18.25], [-7.33, 13.64, 18.73], [-5.5, 10.95, 18.73], [-9.17, 9.82, 19.22], [-7.31, 13.32, 21.18], [-9.17, 9.55, 21.62], [-7.31, 12.18, 21.64], [-3.69, 11.06, 22.12], [-9.16, 9.42, 24.11], [-7.23, 10.74, 24.51], [-5.52, 13.57, 24.23], [-5.57, 12.38, 24.45], [-1.83, 7.06, 6.69], [-3.66, 8.53, 7.13], [-1.83, 5.9, 7.05], [-1.83, 10.1, 7.44], [-3.67, 8.34, 9.53], [-1.83, 9.9, 9.95], [-3.67, 7.21, 9.99], [0.0, 6.07, 10.45], [-1.83, 9.58, 12.41], [-3.67, 5.76, 12.89], [-1.83, 8.45, 12.89], [-1.83, 7.32, 13.38], [-3.67, 5.45, 15.33], [-1.83, 7.01, 15.81], [-3.67, 9.7, 15.81], [0.0, 8.57, 16.3], [-1.83, 6.7, 18.25], [-3.67, 8.26, 18.73], [-1.83, 5.57, 18.73], [-1.83, 9.82, 19.22], [-3.63, 7.95, 21.17], [-1.84, 9.55, 21.71], [-3.65, 6.83, 21.69], [0.03, 5.68, 22.01], [-1.88, 9.35, 24.21], [-3.57, 5.37, 24.75], [-1.78, 8.17, 24.54], [-1.71, 7.0, 24.9], [-5.5, 7.06, 6.69], [-7.33, 8.53, 7.13], [-5.5, 5.9, 7.05], [-5.5, 10.1, 7.44], [-7.33, 8.34, 9.53], [-5.5, 9.9, 9.95], [-7.33, 7.21, 9.99], [-3.67, 6.07, 10.45], [-5.5, 9.58, 12.41], [-3.67, 11.14, 12.89], [-5.5, 8.45, 12.89], [-5.5, 7.32, 13.38], [-3.67, 10.83, 15.33], [-5.5, 7.01, 15.81], [-7.33, 9.7, 15.81], [-3.67, 8.57, 16.3], [-5.5, 6.7, 18.25], [-7.33, 8.26, 18.73], [-5.5, 5.57, 18.73], [-5.5, 9.82, 19.22], [-7.36, 7.94, 21.17], [-5.49, 9.46, 21.64], [-3.69, 12.19, 21.64], [-3.67, 5.72, 22.2], [-5.54, 9.03, 24.04], [-3.79, 10.83, 24.6], [-5.57, 7.98, 24.67], [-5.57, 6.94, 25.34], [-9.17, 12.44, 6.69], [0.0, 3.15, 7.13], [-9.16, 11.28, 7.05], [1.84, 4.72, 7.44], [-0.0, 2.97, 9.53], [1.84, 4.52, 9.95], [0.0, 1.83, 9.99], [-7.33, 11.45, 10.45], [1.83, 4.2, 12.41], [0.0, 0.38, 12.89], [1.83, 3.07, 12.89], [-9.17, 12.7, 13.38], [0.0, 0.07, 15.33], [-9.17, 12.39, 15.81], [0.0, 4.32, 15.81], [-7.33, 13.95, 16.3], [-9.17, 12.08, 18.25], [0.0, 2.88, 18.73], [-9.17, 10.95, 18.73], [1.83, 4.44, 19.22], [-0.02, 2.59, 21.16], [1.86, 4.1, 21.66], [-0.02, 1.45, 21.63], [-7.32, 11.04, 22.11], [1.83, 3.8, 24.14], [0.0, 0.15, 24.61], [-9.0, 13.48, 24.72], [-8.84, 12.4, 25.3], [1.84, 7.06, 6.69], [0.0, 8.53, 7.13], [1.84, 5.9, 7.05], [-1.83, 4.72, 7.44], [-0.0, 8.34, 9.53], [-1.83, 4.52, 9.95], [0.0, 7.21, 9.99], [0.0, 0.7, 10.45], [-1.83, 4.2, 12.41], [0.0, 5.76, 12.89], [-1.83, 3.07, 12.89], [-1.83, 1.94, 13.38], [0.0, 5.45, 15.33], [1.83, 7.01, 15.81], [-3.67, 4.32, 15.81], [0.0, 3.19, 16.3], [1.83, 6.7, 18.25], [0.0, 8.26, 18.73], [1.83, 5.57, 18.73], [-1.83, 4.44, 19.22], [-0.01, 7.99, 21.18], [-1.85, 4.19, 21.59], [0.01, 6.84, 21.6], [-0.01, 0.32, 22.1], [-1.77, 3.87, 23.96], [-0.01, 5.42, 24.36], [-1.87, 2.7, 24.31], [1.73, 6.94, 24.76], [-6.45, 13.99, 44.43], [-0.49, 1.06, 44.12], [1.4, 2.34, 43.24], [-8.52, 9.9, 43.06], [-7.77, 13.73, 43.07], [-6.98, 12.26, 41.93], [-7.34, 15.41, 41.97], [2.21, 5.38, 40.84], [-9.57, 12.3, 40.67], [-7.9, 9.59, 40.45], [-6.58, 13.98, 39.74], [-0.55, 0.63, 39.2], [-8.5, 12.73, 38.35], [1.19, 4.77, 37.83], [-6.07, 14.59, 37.11], [0.55, 1.04, 36.84], [-7.57, 13.38, 36.74], [-6.91, 11.87, 35.66], [1.96, 3.33, 35.61], [2.36, 5.0, 34.56], [-5.44, 14.21, 34.42], [-10.51, 11.03, 34.17], [-8.46, 12.51, 33.44], [1.31, 4.61, 32.93], [-6.38, 13.43, 32.07], [3.34, 5.62, 31.53], [-9.2, 12.38, 30.79], [-8.23, 9.3, 30.58], [-7.42, 13.13, 30.39], [-6.57, 11.85, 29.1], [-7.1, 14.83, 29.44], [2.41, 4.75, 28.2], [-9.28, 11.79, 28.14], [0.85, 3.61, 28.05], [-6.2, 13.63, 27.1], [-7.38, 15.97, 26.78], [-4.0, 8.61, 44.43], [-5.38, 11.81, 44.12], [-7.15, 7.72, 43.24], [-2.41, 9.9, 43.06], [-5.32, 8.35, 43.07], [-4.53, 6.88, 41.93], [-4.9, 10.03, 41.97], [-6.35, 10.76, 40.84], [-3.46, 12.3, 40.67], [-1.79, 9.59, 40.45], [-4.13, 8.6, 39.74], [-5.44, 11.39, 39.2], [-6.05, 7.35, 38.35], [-7.37, 10.15, 37.83], [-3.62, 9.21, 37.11], [-4.34, 11.8, 36.84], [-5.12, 8.0, 36.74], [-4.46, 6.49, 35.66], [-6.6, 8.71, 35.61], [-6.2, 10.38, 34.56], [-2.99, 8.83, 34.42], [-4.4, 11.03, 34.17], [-6.01, 7.13, 33.44], [-7.24, 9.98, 32.93], [-3.93, 8.05, 32.07], [-5.21, 11.0, 31.52], [-6.8, 7.08, 30.8], [-2.13, 9.28, 30.62], [-4.99, 7.76, 30.42], [-4.25, 6.39, 29.18], [-4.66, 9.42, 29.42], [-6.02, 10.19, 28.12], [-3.15, 11.92, 28.16], [-7.64, 9.11, 27.92], [-3.65, 8.18, 27.17], [-4.72, 10.57, 26.69], [-1.56, 3.23, 44.43], [-2.93, 6.43, 44.12], [-1.04, 7.72, 43.24], [0.03, 4.52, 43.06], [-2.88, 2.97, 43.07], [1.58, 6.88, 41.93], [-2.45, 4.65, 41.97], [-3.91, 5.38, 40.84], [-1.02, 6.93, 40.67], [0.65, 4.21, 40.45], [-1.69, 3.23, 39.74], [-3.0, 6.01, 39.2], [0.06, 7.35, 38.35], [-1.25, 10.15, 37.83], [-1.18, 3.84, 37.11], [-1.9, 6.42, 36.84], [0.99, 8.0, 36.74], [1.65, 6.49, 35.66], [-0.49, 8.71, 35.61], [-3.76, 5.0, 34.56], [-0.55, 3.45, 34.42], [-1.95, 5.65, 34.17], [0.1, 7.13, 33.44], [-1.13, 9.98, 32.93], [-1.49, 2.67, 32.07], [-2.78, 5.61, 31.57], [-0.7, 7.03, 30.85], [0.35, 3.87, 30.63], [1.08, 7.76, 30.43], [1.8, 6.38, 29.2], [-2.18, 4.08, 29.5], [-3.72, 4.7, 28.28], [-0.84, 6.27, 28.26], [-1.47, 8.79, 28.18], [-1.36, 2.76, 27.26], [-2.63, 5.03, 26.75]], "largest_force_eV_per_A": 0.063}, "run_times": ["structure search with the learned potential PET-MAD and D3 (248 atoms): 617 s on 16 vCPUs (AMD EPYC).", "r²SCAN+rVV10 potentials and edges of a bulk crystal in our DFT code, 2 runs (4 to 24 atoms): 5 to 14 s each on 16 vCPUs (AMD EPYC).", "HSE06 band edges of a bulk crystal in our DFT code (4 atoms): 8 s on 16 vCPUs (Intel Xeon).", "HSE06 band edges of a bulk crystal in our DFT code (24 atoms): 9 s on 60 vCPUs (AMD EPYC).", "r²SCAN+rVV10 relaxation of a slab in our DFT code, 3 runs (108 to 248 atoms): 190 to 1,916 s each on 16 vCPUs (AMD EPYC, Intel Xeon).", "r²SCAN+rVV10 single point of a slab in our DFT code, 3 runs (108 to 248 atoms): 42 to 361 s each on 16 vCPUs (AMD EPYC, Intel Xeon)."]}